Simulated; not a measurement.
{"formula": "RbNa(NH2)2", "space_group": "Pnma", "property": "orbital make-up of the electronic states", "method": {"name": "r²SCAN+rVV10, with Löwdin's projections of the states", "program": "our DFT code", "known_error": "In our tests on 61 crystals, our DFT code and VASP agreed within 0.05 eV on a centre and 1 point on a share nine times in ten, but another choice of orbitals often changes a share by 10 to 60% of itself, and typically moves a centre by 0.1 eV, or by 0.3 for an early metal's d and 0.7 for a metal's p."}, "notes": ["Our DFT code projects the states on free atoms' orbitals, made orthogonal by Löwdin's method, and our own script averages over energy, so counts and shares are approximate.", "A shell's centre is the mean energy of the middle 80% of its filled states, over all its element's atoms, and its marks are the means around their 10% and 90% points. Its count includes its share of the bonds, so a formally empty shell has one too.", "What a shell has below the lowest energy that is counted, as in the 2s bands of N, O and F, is left out, so its count can be short.", "Energies are from the valence-band top, and states are counted down to −12 eV, or −17 for Rb 4p. A shell may have gaps between its marks, so its centre is a mean and needn't be a level. Weight in a distant band can pull a mark far out, and the centre too.", "The shares of the highest filled and the lowest empty state are means over any states that are degenerate with them. Those within 0.3 eV can differ, since a flatter band nearby can outweigh that state.", "These states are calculated without spin–orbit coupling, which would split Rb 4p.", "The remaining notes are on the crystal's structure and ground state.", "The gap in r²SCAN+rVV10 is typically 20 to 30% too narrow, by our tests."], "caution": "Some of these results are doubtful; see the notes after them.", "values": {"filled_shells": {"Rb 4p": {"electrons_per_atom": 6.0, "centre_eV": -10.63, "lower_mark_eV": -10.8, "upper_mark_eV": -10.4}, "N 2p": {"electrons_per_atom": 4.5, "centre_eV": -2.47, "lower_mark_eV": -5.9, "upper_mark_eV": -0.3}, "H 1s": {"electrons_per_atom": 0.4, "centre_eV": -5.6, "lower_mark_eV": -6.1, "upper_mark_eV": -3.0}}, "shares_within_0.3_eV_of_the_valence_band_top_percent": {"N 2p": 95, "the rest": 4}, "shares_within_0.3_eV_of_the_conduction_band_bottom_percent": {"H 1s": 13, "N 2p": 7, "the rest": 79}, "shares_of_the_highest_filled_state_percent": {"N 2p": 97, "the rest": 3}, "shares_of_the_lowest_empty_state_percent": {"H 1s": 13, "N 2p": 4, "the rest": 83}}, "structure": {"cell": {"a": 7.521, "b": 3.98, "c": 12.694}, "sites": [["Rb", "4c", 0.1542, 0.25, 0.2292], ["Na", "4c", 0.3541, 0.25, 0.4998], ["N", "4c", 0.1081, 0.25, 0.6244], ["N", "4c", 0.1197, 0.25, 0.8929], ["H", "4c", 0.1056, 0.25, 0.8126], ["H", "4c", 0.2555, 0.25, 0.9008], ["H", "8d", 0.0467, 0.0519, 0.5874]], "relaxed_in": "r²SCAN+rVV10", "starting_structure": "a guess, made by putting other elements into another crystal's structure, and relaxing or resizing it with learned potentials"}, "ground_state": {"method": "r²SCAN+rVV10", "program": "our DFT code", "energy_above_hull_meV_per_atom": 0, "magnetic_order": "none"}, "notes_on_the_results": {"notes": ["The highest energy at which Rb 4p holds most of the states is −10.32 eV, and the next band begins 4.00 eV above that.", "The rest of the states lies in shells that aren't named, such as most elements' outer s, or in no orbital, as between the atoms. At the conduction-band bottom it is so large that the named shells are a poor description. Most metals' empty p shells aren't projected on, so their neighbours' counts and shares take in part of that weight."]}, "run_times": {"this_property": ["Our DFT code, r²SCAN+rVV10 single point with density of states (32 atoms, 84 k-points, 560-point k-mesh for the density of states): 20 s on 16 vCPUs (AMD EPYC)."]}}